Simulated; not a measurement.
{"reaction": "GeCl4 + Al(N(CH3)2)3 → GeCl3N(CH3)2 + Al(N(CH3)2)2Cl", "what": "Exchange of ligands in the gas: Cl on Ge changes places with N(CH3)2 on the Al of Al(N(CH3)2)3.", "about": "One reaction of two uncharged molecules in the gas. The first is a precursor for atomic layer or chemical vapour deposition, a fragment of one or the product of its earlier exchanges, and the other a co-reactant, etchant, by-product or radical that it may meet. Such reactions run where doses overlap, and are only analogues of those on a surface. The reaction was listed by rule, so the same pair may react faster in another way, and its molecules may never have been made. Each is taken as a monomer, though some, such as BH3 and many of Al's, dimerise. Formulas show which atoms are joined, and no multiple bonds.", "method": {"program": "PySCF 2.15.1, in Gaussian basis sets with density fitting. Elements beyond Kr have scalar-relativistic core potentials, and lighter ones no relativity.", "search": "The learned potential OrbMol-v2 searched each molecule's shapes, conformers and spins. It sought the path from random guesses with the bonds half made, and by drawing the free molecules together, and followed each saddle down on both sides. Isomers of one complex are taken to interconvert freely.", "structures": "The lowest few forms of each molecule and the lowest path's saddles were relaxed in ωB97X-D3(BJ), in def2-TZVP with def2-SVP on C and H. So were that path's intermediates, and the reactants' complex and the deepest one where the potential binds them by over 34 kJ/mol, in one whole spin. That functional also gave the harmonic vibrations (by finite differences), the dipoles, the Mayer bond orders and the Hirshfeld charges, whose free atoms are spherical, spin-restricted Hartree–Fock ones.", "energies": "Single points on those structures in def2-TZVPD, with no counterpoise correction. ωB97M-V is the main method, and each molecule has the spin that is lowest in it. Open shells are unrestricted, and so is a singlet saddle, pair's complex or molecule with a partly filled d shell, where ωB97X-D3(BJ) finds that lower. Those states were tested for stability only in that functional, from which the others start. The d⁰ molecules of Cr, Ru and Os were tested too, unless a doubt says otherwise, but are taken as open shells only where all four functionals prefer that by 8 kJ/mol or more, since exact exchange favours it. Other singlet molecules are restricted and untested. r²SCAN has no exact exchange, and usually puts barriers too low. Spin–orbit coupling is left out, but for the levels of free O, OH and halogen atoms, which are from separate first-order PBE0 runs in our DFT code.", "thermal_terms": "Ideal gases at 1 bar, of rigid rotors with unscaled harmonic vibrations, each in one conformer. The entropy of modes under about 100 cm⁻¹ is damped by Grimme's formula. All the methods share these terms.", "rates": "Transition-state theory from the free reactants over each saddle, with Eckart's tunnelling. That is in series with their meeting, as hard spheres 5 Å across, and with the products' parting, by detailed balance with such a meeting (or for a single product, with its falling apart at kT/h). They're forward rates, in the limit of high pressure, with any complex in a steady state. An error of 10 kJ/mol changes one eightfold at 300 °C. The shared entropies' error can be tenfold too, and isn't in the spread."}, "known_errors": ["Against measurements on small molecules, ωB97M-V missed three of our five marks. Its reaction enthalpies are off by 7 kJ/mol on average (8%) in 27 cases with no transition metal, which passed, and by 20 (24%) in 14 with one, which missed. Its 16 rates of abstraction are off threefold on average, which passed. Its 12 other rates are off twentyfold, and their changes between like cases by 106%, which missed. The worst are its only two of transition metals: Ti(NMe2)4 with NH3 is ten million times too slow, for no known reason, and Fe(CO)4 with H2, which changes spin, 20,000 times too fast. Its 20 activation energies are off by 7 kJ/mol (42%), which missed. In that order CCSD(T), which lacks that Ti case, is off by 6%, 16%, elevenfold, eightfold and 21%. Four more cases have no calculated rate. Nearly all the rates are of silanes and germanes, and none is of Mo, W, Ru, Rh or Ir, nor of an exchange between centres, a silylation, an addition to an oxo or a transfer of O.", "In 47 random cases with a rate, most of them small, a separate search from other random starts gave one over ten times higher in 1 (2%), by 300,000 times, and over ten times lower in 2.", "DFT refines only the potential's lowest saddle for a stage, unless that fails. "], "molecules": {"GeCl4": {"spin": "singlet", "reacting_bonds": ["Ge–Cl 2.11 Å, order 1.12"], "charges_e": ["Ge +0.42"], "dipole_D": 0.0, "symmetry_number": 12}, "Al(N(CH3)2)3": {"spin": "singlet", "reacting_bonds": ["Al–N 1.78 Å, order 1.11"], "charges_e": ["Al +0.58"], "dipole_D": 0.0, "symmetry_number": 6}, "GeCl3N(CH3)2": {"spin": "singlet", "reacting_bonds": ["Ge–N 1.80 Å, order 1.08"], "charges_e": ["Ge +0.45"], "dipole_D": 2.66, "symmetry_number": 1}, "Al(N(CH3)2)2Cl": {"spin": "singlet", "reacting_bonds": ["Al–Cl 2.10 Å, order 1.13"], "charges_e": ["Al +0.57"], "dipole_D": 2.26, "symmetry_number": 2}}, "reaction_enthalpy_at_298_K_kJ_mol": {"ωB97M-V": -52.6, "PW6B95-D3(BJ)": -49.3, "PBE0-D3(BJ)": -52.6, "r²SCAN-D4": -51.8, "range": "3.3 kJ/mol, 6% of their mean size", "signs": "agree"}, "of_which_zero_point_kJ_mol": 1.9, "reaction_entropy_at_298_K_J_mol_K": 32.5, "ωB97M-V_reaction_free_energy_at_1_bar_kJ_mol": {"100 °C": -64.5, "200 °C": -67.4, "300 °C": -70.3, "400 °C": -73.1}, "paths": [{"whole_spin": "singlet", "tries": 208, "path": "The lowest found. A lower one may exist.", "stages": [{"saddle_between": "the reactants' complex and the products' complex, by descents on the potential, whose saddle is like this one", "imaginary_mode_cm-1": "71i", "enthalpy_over_the_free_reactants_at_298_K_kJ_mol": {"ωB97M-V": -7.3, "PW6B95-D3(BJ)": -7.7, "PBE0-D3(BJ)": -5.2, "r²SCAN-D4": -1.2, "range": "6.5 kJ/mol, of values near zero", "signs": "too near zero to tell"}, "of_which_zero_point_kJ_mol": 2.8, "entropy_at_298_K_J_mol_K": -172.0, "parting": ["Ge–Cl 2.14 Å, order 0.95", "Al–N 1.82 Å, order 0.98"], "forming": ["Ge–N 3.13 Å, order 0.09", "Al–Cl 2.68 Å, order 0.26"], "charge_on_the_first_reactants_atoms_e": 0.19, "structure_Å": "Cl 0.00 0.00 0.00; Ge 1.74 0.37 -1.16; Cl 2.48 -1.53 -1.67; Cl 2.98 1.47 0.19; Cl 1.11 1.53 -2.79; Al 4.57 2.52 -1.69; C 5.44 -0.08 -2.18; H 5.13 -1.08 -2.52; H 6.45 0.11 -2.60; H 5.54 -0.12 -1.08; N 4.47 0.94 -2.58; C 4.18 0.82 -3.99; H 5.09 0.92 -4.62; H 3.46 1.58 -4.32; H 3.74 -0.17 -4.22; C 6.36 2.03 0.57; H 6.25 2.50 1.57; H 5.84 1.06 0.60; H 7.44 1.82 0.43; N 5.84 2.88 -0.48; C 6.46 4.19 -0.45; H 6.05 4.83 -1.26; H 7.55 4.13 -0.60; H 6.28 4.71 0.51; C 3.19 4.30 -3.56; H 3.50 5.32 -3.83; H 3.61 3.62 -4.32; H 2.08 4.26 -3.66; N 3.63 3.94 -2.24; C 3.18 4.89 -1.24; H 3.54 5.92 -1.46; H 2.07 4.94 -1.19; H 3.54 4.62 -0.24"}], "lowest_complexes_found": [{"what": "the products' complex", "enthalpy_over_the_free_reactants_at_298_K_kJ_mol": {"ωB97M-V": -168.8, "PW6B95-D3(BJ)": -166.3, "PBE0-D3(BJ)": -167.7, "r²SCAN-D4": -164.7, "range": "4.1 kJ/mol, 2% of their mean size", "signs": "agree"}, "entropy_at_298_K_J_mol_K": -201.6, "parting": ["Ge–Cl 4.06 Å, order 0.00", "Al–N 1.94 Å, order 0.68"], "forming": ["Ge–N 2.02 Å, order 0.66", "Al–Cl 2.12 Å, order 1.17"], "other_bonds_between_the_two": ["Ge–N 2.03 Å, order 0.65"], "charge_on_the_first_reactants_atoms_e": -0.27}]}], "rates": {"°C": [100, 200, 300, 400], "log10_rate_constant_cm3_per_molecule_and_s": {"ωB97M-V": [-14.5, -14.7, -14.7, -14.8], "PW6B95-D3(BJ)": [-14.5, -14.6, -14.7, -14.7], "PBE0-D3(BJ)": [-14.8, -14.9, -14.9, -14.9], "r²SCAN-D4": [-15.4, -15.3, -15.3, -15.2], "range": [0.9, 0.7, 0.6, 0.5]}, "ωB97M-V_log10_chance_per_collision": [-4.9, -5.1, -5.2, -5.3], "ωB97M-V_limited_at_300_°C_by": "a saddle", "ωB97M-V_tunnelling_factor_at_the_highest_saddle": [1.0, 1.0, 1.0, 1.0]}, "doubts": ["Some of these results are doubtful; see the notes after them."], "notes_on_the_results": {"doubts": ["Its highest saddle lies below the free reactants in electronic energy, where transition-state theory overstates the rate. No barrier was sought on the way into the complex before it."]}, "run_times": ["search over shapes, conformers and spins, with the learned potential OrbMol-v2, 3 runs (5 to 20 atoms): 14 to 57 s each on 4 vCPUs (AMD EPYC).", "ωB97X-D3(BJ) relaxations and vibrations, and single points in four functionals, in PySCF, 3 runs (5 to 20 atoms): 176 to 1,005 s each on 8 vCPUs (AMD EPYC).", "search over shapes, conformers and spins, with the learned potential OrbMol-v2 (28 atoms): 123 s on 16 vCPUs (AMD EPYC).", "ωB97X-D3(BJ) relaxations and vibrations, and single points in four functionals, in PySCF (28 atoms): 1,302 s on 16 vCPUs (AMD EPYC).", "search for a reaction's path, with the learned potential OrbMol-v2, 2 runs (33 atoms): 996 to 1,866 s each on 16 vCPUs (AMD EPYC, Intel Xeon).", "ωB97X-D3(BJ) saddle search and vibrations, and single points in four functionals, in PySCF (33 atoms): 5,272 s on 32 vCPUs (AMD EPYC).", "ωB97X-D3(BJ) relaxation of a complex, its vibrations, and single points in four functionals, in PySCF (33 atoms): 5,519 s on 32 vCPUs (AMD EPYC)."]}